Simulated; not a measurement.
{"reaction": "Sn(N(CH3)2)4 + BH3 → SnH(N(CH3)2)3 + BH2N(CH3)2", "what": "Exchange of ligands in the gas: N(CH3)2 on Sn changes places with H on the B of BH3.", "about": "One reaction of two uncharged molecules in the gas. The first is a precursor for atomic layer or chemical vapour deposition, a fragment of one or the product of its earlier exchanges, and the other a co-reactant, etchant, by-product or radical that it may meet. Such reactions run where doses overlap, and are only analogues of those on a surface. The reaction was listed by rule, so the same pair may react faster in another way, and its molecules may never have been made. Each is taken as a monomer, though some, such as BH3 and many of Al's, dimerise. Formulas show which atoms are joined, and no multiple bonds.", "method": {"program": "PySCF 2.15.1, in Gaussian basis sets with density fitting. Elements beyond Kr have scalar-relativistic core potentials, and lighter ones no relativity.", "search": "The learned potential OrbMol-v2 searched each molecule's shapes, conformers and spins. It sought the path from random guesses with the bonds half made, and by drawing the free molecules together, and followed each saddle down on both sides. Isomers of one complex are taken to interconvert freely.", "structures": "The lowest few forms of each molecule and the lowest path's saddles were relaxed in ωB97X-D3(BJ), in def2-TZVP with def2-SVP on C and H. So were that path's intermediates, and the reactants' complex and the deepest one where the potential binds them by over 34 kJ/mol, in one whole spin. That functional also gave the harmonic vibrations (by finite differences), the dipoles, the Mayer bond orders and the Hirshfeld charges, whose free atoms are spherical, spin-restricted Hartree–Fock ones.", "energies": "Single points on those structures in def2-TZVPD, with no counterpoise correction. ωB97M-V is the main method, and each molecule has the spin that is lowest in it. Open shells are unrestricted, and so is a singlet saddle, pair's complex or molecule with a partly filled d shell, where ωB97X-D3(BJ) finds that lower. Those states were tested for stability only in that functional, from which the others start. The d⁰ molecules of Cr, Ru and Os were tested too, unless a doubt says otherwise, but are taken as open shells only where all four functionals prefer that by 8 kJ/mol or more, since exact exchange favours it. Other singlet molecules are restricted and untested. r²SCAN has no exact exchange, and usually puts barriers too low. Spin–orbit coupling is left out, but for the levels of free O, OH and halogen atoms, which are from separate first-order PBE0 runs in our DFT code.", "thermal_terms": "Ideal gases at 1 bar, of rigid rotors with unscaled harmonic vibrations, each in one conformer. The entropy of modes under about 100 cm⁻¹ is damped by Grimme's formula. All the methods share these terms.", "rates": "Transition-state theory from the free reactants over each saddle, with Eckart's tunnelling. That is in series with their meeting, as hard spheres 5 Å across, and with the products' parting, by detailed balance with such a meeting (or for a single product, with its falling apart at kT/h). They're forward rates, in the limit of high pressure, with any complex in a steady state. An error of 10 kJ/mol changes one eightfold at 300 °C. The shared entropies' error can be tenfold too, and isn't in the spread."}, "known_errors": ["Against measurements on small molecules, ωB97M-V missed three of our five marks. Its reaction enthalpies are off by 7 kJ/mol on average (8%) in 27 cases with no transition metal, which passed, and by 20 (24%) in 14 with one, which missed. Its 16 rates of abstraction are off threefold on average, which passed. Its 12 other rates are off twentyfold, and their changes between like cases by 106%, which missed. The worst are its only two of transition metals: Ti(NMe2)4 with NH3 is ten million times too slow, for no known reason, and Fe(CO)4 with H2, which changes spin, 20,000 times too fast. Its 20 activation energies are off by 7 kJ/mol (42%), which missed. In that order CCSD(T), which lacks that Ti case, is off by 6%, 16%, elevenfold, eightfold and 21%. Four more cases have no calculated rate. Nearly all the rates are of silanes and germanes, and none is of Mo, W, Ru, Rh or Ir, nor of an exchange between centres, a silylation, an addition to an oxo or a transfer of O.", "In 47 random cases with a rate, most of them small, a separate search from other random starts gave one over ten times higher in 1 (2%), by 300,000 times, and over ten times lower in 2.", "DFT refines only the potential's lowest saddle for a stage, unless that fails. "], "molecules": {"Sn(N(CH3)2)4": {"spin": "singlet", "reacting_bonds": ["Sn–N 2.01 Å, order 0.87"], "charges_e": ["Sn +0.66"], "dipole_D": 0.01, "symmetry_number": 4}, "BH3": {"spin": "singlet", "reacting_bonds": ["B–H 1.20 Å, order 0.98"], "charges_e": ["B +0.18"], "dipole_D": 0.0, "symmetry_number": 6}, "SnH(N(CH3)2)3": {"spin": "singlet", "reacting_bonds": ["Sn–H 1.71 Å, order 0.94"], "charges_e": ["Sn +0.60"], "dipole_D": 0.48, "symmetry_number": 1}, "BH2N(CH3)2": {"spin": "singlet", "reacting_bonds": ["B–N 1.39 Å, order 1.45"], "charges_e": ["B +0.10"], "dipole_D": 2.03, "symmetry_number": 2}}, "reaction_enthalpy_at_298_K_kJ_mol": {"ωB97M-V": -164.7, "PW6B95-D3(BJ)": -170.4, "PBE0-D3(BJ)": -170.9, "r²SCAN-D4": -169.9, "range": "6.2 kJ/mol, 4% of their mean size", "signs": "agree"}, "of_which_zero_point_kJ_mol": 9.6, "reaction_entropy_at_298_K_J_mol_K": 28.8, "ωB97M-V_reaction_free_energy_at_1_bar_kJ_mol": {"100 °C": -176.1, "200 °C": -179.8, "300 °C": -183.5, "400 °C": -187.3}, "paths": [{"whole_spin": "singlet", "tries": 112, "path": "The lowest found. A lower one may exist.", "stages": [{"saddle_between": "the reactants' complex and the products' complex, by descents on the potential, whose saddle is like this one", "imaginary_mode_cm-1": "194i", "enthalpy_over_the_free_reactants_at_298_K_kJ_mol": {"ωB97M-V": -109.8, "PW6B95-D3(BJ)": -118.3, "PBE0-D3(BJ)": -122.9, "r²SCAN-D4": -120.7, "range": "13.1 kJ/mol, 11% of their mean size", "signs": "agree"}, "of_which_zero_point_kJ_mol": 13.9, "entropy_at_298_K_J_mol_K": -154.2, "parting": ["Sn–N 2.60 Å, order 0.15", "B–H 1.57 Å, order 0.36"], "forming": ["Sn–H 1.78 Å, order 0.58", "B–N 1.49 Å, order 0.95"], "other_bonds_between_the_two": ["Sn–B 2.72 Å, order 0.21"], "charge_on_the_first_reactants_atoms_e": 0.14, "structure_Å": "Sn 0.00 0.00 0.00; C -0.91 -0.70 -2.80; H -1.07 -1.62 -3.39; H -1.59 0.08 -3.22; H 0.12 -0.37 -2.97; N -1.14 -0.94 -1.39; C -2.50 -1.34 -1.09; H -2.75 -2.29 -1.60; H -3.25 -0.59 -1.40; H -2.62 -1.50 -0.01; C 2.30 -0.87 2.38; H 2.53 -1.16 3.43; H 3.20 -0.42 1.94; H 2.06 -1.79 1.82; N 1.17 0.06 2.32; C 1.51 1.38 2.85; H 1.77 1.33 3.92; H 0.66 2.06 2.72; H 2.37 1.80 2.30; C -1.45 2.48 0.76; H -2.38 2.33 0.18; H -1.57 1.98 1.73; H -1.35 3.57 0.96; N -0.26 2.00 0.07; C -0.10 2.64 -1.23; H 0.79 2.24 -1.75; H -0.97 2.49 -1.90; H 0.05 3.73 -1.10; C 2.15 -1.60 -1.39; H 2.59 -1.46 -2.40; H 2.90 -2.16 -0.78; H 1.26 -2.24 -1.51; N 1.79 -0.34 -0.78; C 2.89 0.59 -0.63; H 2.55 1.49 -0.09; H 3.28 0.91 -1.61; H 3.74 0.15 -0.07; B -0.15 -0.51 2.66; H -0.89 -0.81 1.31; H -0.98 0.25 3.10; H -0.21 -1.67 2.99"}], "lowest_complexes_found": [{"what": "the products' complex", "enthalpy_over_the_free_reactants_at_298_K_kJ_mol": {"ωB97M-V": -241.7, "PW6B95-D3(BJ)": -241.8, "PBE0-D3(BJ)": -248.1, "r²SCAN-D4": -245.3, "range": "6.4 kJ/mol, 3% of their mean size", "signs": "agree"}, "entropy_at_298_K_J_mol_K": -181.1, "parting": ["Sn–N 2.35 Å, order 0.38", "B–H 3.47 Å, order 0.00"], "forming": ["Sn–H 1.71 Å, order 0.95", "B–N 1.57 Å, order 0.82"], "other_bonds_between_the_two": ["N–B 1.61 Å, order 0.75"], "charge_on_the_first_reactants_atoms_e": 0.27}, {"what": "the reactants' complex", "enthalpy_over_the_free_reactants_at_298_K_kJ_mol": {"ωB97M-V": -167.1, "PW6B95-D3(BJ)": -169.4, "PBE0-D3(BJ)": -173.6, "r²SCAN-D4": -170.4, "range": "6.5 kJ/mol, 4% of their mean size", "signs": "agree"}, "entropy_at_298_K_J_mol_K": -157.9, "parting": ["Sn–N 2.11 Å, order 0.61", "B–H 1.23 Å, order 0.88"], "forming": ["Sn–H 2.63 Å, order 0.08", "B–N 1.62 Å, order 0.70"], "charge_on_the_first_reactants_atoms_e": 0.36}]}], "rates": {"°C": [100, 200, 300, 400], "log10_rate_constant_cm3_per_molecule_and_s": {"ωB97M-V": [-9.2, -9.2, -9.1, -9.1], "PW6B95-D3(BJ)": [-9.2, -9.2, -9.1, -9.1], "PBE0-D3(BJ)": [-9.2, -9.2, -9.1, -9.1], "r²SCAN-D4": [-9.2, -9.2, -9.1, -9.1], "range": [0.0, 0.0, 0.0, 0.0]}, "ωB97M-V_log10_chance_per_collision": [0.0, 0.0, 0.0, 0.0], "ωB97M-V_limited_at_300_°C_by": "the reactants' meeting, so this is only a ceiling, and the need to line up can make the real rate far lower", "ωB97M-V_tunnelling_factor_at_the_highest_saddle": [1.0, 1.0, 1.0, 1.0]}, "doubts": ["Some of these results are doubtful; see the notes after them."], "notes_on_the_results": {"doubts": ["Its highest saddle lies below the free reactants in electronic energy, where transition-state theory overstates the rate. No barrier was sought on the way into the complex before it."]}, "run_times": ["search over shapes, conformers and spins, with the learned potential OrbMol-v2, 2 runs (29 to 37 atoms): 147 to 261 s each on 16 vCPUs (AMD EPYC).", "ωB97X-D3(BJ) relaxations and vibrations, and single points in four functionals, in PySCF, 2 runs (29 to 37 atoms): 1,581 to 5,681 s each on 16 vCPUs (AMD EPYC).", "search over shapes, conformers and spins, with the learned potential OrbMol-v2, 2 runs (4 to 12 atoms): 12 to 28 s each on 4 vCPUs (AMD EPYC).", "ωB97X-D3(BJ) relaxations and vibrations, and single points in four functionals, in PySCF, 2 runs (4 to 12 atoms): 14 to 255 s each on 4 vCPUs (AMD EPYC).", "search for a reaction's path, with the learned potential OrbMol-v2 (41 atoms): 3,130 s on 16 vCPUs (AMD EPYC).", "ωB97X-D3(BJ) saddle search and vibrations, and single points in four functionals, in PySCF (41 atoms): 5,957 s on 32 vCPUs (AMD EPYC).", "ωB97X-D3(BJ) relaxation of a complex, its vibrations, and single points in four functionals, in PySCF, 2 runs (41 atoms): 4,283 to 5,272 s each on 32 vCPUs (AMD EPYC)."]}